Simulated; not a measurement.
{"film": "amorphous In–Ga–Zn oxide (In:Ga:Zn = 3:2:1)", "defect": "one added O", "series": "Added O atoms in amorphous In–Ga–Zn oxide (In:Ga:Zn = 3:2:1), from site to site", "method": "Plane-wave PAW DFT in our DFT code, at the one k-point (¼, ¼, ¼) and at the film's own fixed lattice. r²SCAN found the structures, with the middle of a smooth cutoff at 330 eV in the searches and then at 540 eV. HSE06, DD-PBE0 and HISS are single points at those structures, at 510 eV. DD-PBE0 has 1/ε∞ = 0.267 of exact exchange, by the film's calculated ε∞, and HISS is a double range-separated hybrid. An even number of electrons was relaxed without spin, and then tested for a lower magnetic state in r²SCAN, but in the hybrids only at a peroxide's saddles with a narrow gap. \"HSE06, relaxed\" is no single point, but has each structure converged again in HSE06. At each charge DFT relaxed starting structures about the site. Where a first round of those gave a form of the wanted sort, with an even number of electrons, a learned potential proposed more. The lowest form of that sort was taken, which needn't be the lowest in the cell. Where hops were searched, it then settled, step by step, into any lower minimum that it reaches with its charge kept, either over less than 0.2 eV or, if that minimum is no hop away, by a way no higher than its lowest hop. The film wasn't annealed about it. At −2 the added O is an oxide ion like the rest, and is taken to be the one that is left over when all O are matched to the perfect film's sites by the least movement. At 0 two O are bonded, as a peroxide. The first starts lay within about 3.5 Å of the chosen O, and were followed wherever they relaxed to. The charge −1, which has one hole within 4.2 Å of the added O, was searched from their forms. A single hole counts as trapped if two atoms have at least 0.45 of its spin in r²SCAN, by Hirshfeld's moments. r²SCAN tends to spread a hole, and to distort the film too little about it. It may find none where a hybrid would, and the hybrids' single points may bind one too weakly. That, or a missed form, would make the correlation energy U too low. So a hole was also relaxed in HSE06 directly, with the metals pushed back from one O near the defect, and the spin set there. It began from r²SCAN's lowest minimum, or from the form with no hole, and r²SCAN's starts may include its result. In \"HSE06, relaxed\", levels and comparisons between sites take the lower of the two forms, unless that hole went over 4.2 Å away. Where it's over 0.1 eV the lower, those comparisons leave out the other methods' values that involve this charge, as a film's means always do. They leave out those values in every method where HSE06's hole didn't stay at the defect, and r²SCAN's lies over 0.2 eV above one that spread or went elsewhere. A hop moves the defect by over 1.5 Å, or changes which anions are bonded to each other. It keeps its charge all the way, and in r²SCAN has a barrier back of at least 0.15 eV. Ways on which the charge leaves for a band weren't aimed at, and don't count. An oxide ion often moves by pushing on the next, so any O within 3 Å of it may make that move. But where the spare's own place moves no more than 1.5 Å, it's called a rearrangement, and isn't ranked among the ion's hops. A peroxide's paths were searched without spin, so a lower one on which its two holes part would be missed. A hop's barrier is r²SCAN's highest saddle over the start, with no zero-point energy or correction for images. Where it has several, those within 0.1 eV of that one were tested too, and some lower ones, as where its prefactor is large. So was every saddle at which a peroxide's bond is over 1.6 Å long, or shared with a third O, as the hybrids raise those. Its rate adds the waiting time over any of them that lengthens the wait by a quarter or more in some method. An untested one may still be the slowest. A rate is along that one way, and counts no time in any minimum but the start. A hop's end may fall further. A single hop may be undone, so these aren't the activation energies of diffusion. Climbing-image nudged elastic bands (NEBs) ran towards the likeliest neighbouring minima. A saddle was sought at each hump, and any that converged was relaxed down both sides, until saddles, or NEBs with no hump, joined the two ends, or a few rounds had run. The lowest hops found are given, with each sort of end in turn. Rates are from harmonic transition-state theory with quantum modes and no thermal expansion, times Skodje and Truhlar's tunnelling factor for a parabolic barrier. A prefactor is one saddle's rate divided by exp(−barrier/kT), so it includes the zero-point energy, which the barrier leaves out. Every method's rate has r²SCAN's prefactor, in which any other mode within 15 cm⁻¹ of zero counts as 15. The modes are the whole cell's, at the lower cutoff. Structures and charges are r²SCAN's. A way that was still unjoined after a few rounds of NEBs was dropped, unless those put it under every joined hop, in which case more were run. In, Ga and Zn count as bonded to O, F or N within 2.65, 2.35 and 2.5 Å, and to Cl within 0.35 more. Two anions are bonded within 2.1 Å, or 2.3 with Cl. A metal's count of O leaves out an added O₂. Its bond to O is broken or made if it passes that length by 0.15 Å on both sides.", "film's_making": "The film is modelled by 8 cubic, periodic and stoichiometric cells of 174 atoms, with no surface and no hydrogen of their own. A learned potential cooled each from a melt, at 10 K/ps from 1,900 to 700 K, at no pressure. r²SCAN relaxed the cells to zero pressure, though a cube keeps a shear stress of about 1 GPa, and aged them: it put a vacancy (neutral, and +2) or a proton at each O, or a hydride beside each metal atom, relaxed, undid that and relaxed again, and kept any form that was over 0.04 eV lower with no O–O or metal–metal bond. A wider search can still find lower ones. A sputtered or ALD film isn't made so, and its structure may differ.", "known_errors": "At 14 sites of seven such defects in two compositions, r²SCAN's search was repeated with about twice the starts and paths. Two, of F and Cl in an O's place, found lower starts and hadn't ended. Of the others' 14 lowest barriers, eight stayed within 0.05 eV, and six fell, by 3 to 23%, so a lower hop is often missed. Converged again in cells four times as large, in r²SCAN at the lower cutoff, 13 barriers moved by 0.06 eV (root mean square; 4% of their mean), and one of them by about 20%. Another, which moves 26 atoms, didn't converge there. At the same structures, 94 r²SCAN barriers, none of them O₂'s, differed in VASP by 0.05 eV (root mean square; 4% of their mean), and the oxide ion's by 9%. Against the RPA at the same structures, 131 barriers of F, Cl, N₂ and the oxide ion differed by 8% in r²SCAN, 4% in HSE06, 5% in DD-PBE0 and 14% in HISS (root mean squares, over their mean of 1.3 eV). But 31 of a peroxide were on average 5% under the RPA's in r²SCAN, and 28% over it in HSE06, 33% in DD-PBE0 and 55% in HISS. These defects' prefactors weren't tested, and nor was the harmonic approximation.", "lab_check": "We know of no measured barrier or rate that is surely this defect's, so these values are unchecked.", "cell": {"atoms": "In36 Ga24 Zn12 O102", "side_Å": 13.03, "film's_density_g/cm³": 6.15}, "site": "cell 4, site 122, an O that was chosen at random, apart from its cell's others", "charges": [{"charge": "−2", "start": {"it_is": "an oxide ion", "its_anions": [{"atom": "O", "its_metals_(and_how_many_O_each_has)": "Ga at 1.82 Å (4 O), Ga at 1.90 Å (6 O), In at 2.46 Å (6 O)", "Bader_charge_e": -1.33}]}, "other_charges'_lowest_forms,_with_electrons_at_the_conduction_edge": {"0": {"away_Å": 6.7, "over_this_start,_with_that_move_but_no_barrier_eV": {"r²SCAN": 2.11, "HSE06": 2.67, "DD-PBE0": 3.44, "HISS": 3.79, "HSE06, relaxed": 2.8}}, "−1": {"away_Å": 0.5, "over_this_start,_with_that_move_but_no_barrier_eV": {"r²SCAN": 1.34, "HSE06": 1.64, "DD-PBE0": 2.0, "HISS": 2.0, "HSE06, relaxed": 1.73}}}, "search": "43 relaxations at neighbouring places, 31 NEBs and 33 saddles, some of which may be the same", "hops": [{"hop": "the spare oxide ion moves on", "the_spare's_place_moves,_whichever_O_takes_it,_by_Å": 1.6, "saddles_on_the_way": 2, "film's_change": {"furthest_move": "O by 1.60 Å", "move_over_0.5_Å": "6 O, 2 Zn and 1 In", "bonds_broken": "2 In–O, 2 Ga–O and 2 Zn–O", "bonds_made": "4 In–O, 1 Ga–O and 3 Zn–O"}, "saddle": {"its_unstable_mode_moves_most": "O", "moving_O's_metals": "In at 2.03 Å (5 O), In at 2.06 Å (6 O), Zn at 2.36 Å (5 O), In at 2.51 Å (6 O)", "atoms_within_3.5_Å_of_the_moving_O_xyz": "O 0.00 0.00 0.00; In -0.55 -1.24 -1.51; In 0.58 1.70 1.02; Zn 2.22 -0.71 -0.38; In -2.34 -0.12 0.90; O -1.81 -2.01 0.13; O -1.63 1.92 1.18; O 1.08 0.18 2.62; O 2.44 1.44 -0.21; O 1.32 -2.23 -1.43; Ga -0.12 -1.15 3.03; O 0.07 -0.67 -3.40; O -1.85 -0.55 2.90", "imaginary_wavenumber_cm⁻¹": 121}, "end": {"it_is": "an oxide ion", "its_anions": [{"atom": "O", "its_metals_(and_how_many_O_each_has)": "Ga at 1.87 Å (4 O), In at 2.22 Å (6 O), In at 2.25 Å (6 O), Zn at 2.43 Å (5 O)", "Bader_charge_e": -1.32}]}, "end_over_the_start_eV": {"r²SCAN": 0.8, "HSE06": 0.76, "DD-PBE0": 0.75, "HISS": 0.7, "HSE06, relaxed": 0.74}, "barrier_eV": {"r²SCAN": 1.01, "HSE06": 1.0, "DD-PBE0": 1.0, "HISS": 1.01, "HSE06, relaxed": 0.96}, "barrier's_range_across_methods": {"eV": 0.04, "percent_of_their_mean": 4}, "zero-point_change_eV": -0.03, "rates": {"100 °C": {"prefactor_THz": 4.0, "log10_of_the_rate_per_second": {"r²SCAN": -1.0, "HSE06": -0.9, "DD-PBE0": -0.9, "HISS": -1.0, "HSE06, relaxed": -0.4}, "range_in_decades": 0.6}, "250 °C": {"prefactor_THz": 3.7, "log10_of_the_rate_per_second": {"r²SCAN": 2.9, "HSE06": 2.9, "DD-PBE0": 3.0, "HISS": 2.8, "HSE06, relaxed": 3.3}, "range_in_decades": 0.4}, "400 °C": {"prefactor_THz": 3.6, "log10_of_the_rate_per_second": {"r²SCAN": 5.0, "HSE06": 5.1, "DD-PBE0": 5.1, "HISS": 5.0, "HSE06, relaxed": 5.3}, "range_in_decades": 0.3}}}, {"hop": "the spare oxide ion moves on", "the_spare's_place_moves,_whichever_O_takes_it,_by_Å": 1.53, "saddles_on_the_way": 5, "film's_change": {"furthest_move": "O by 1.53 Å", "move_over_0.5_Å": "8 O, 2 Ga, 2 Zn and 1 In", "bonds_broken": "3 In–O, 5 Ga–O and 3 Zn–O", "bonds_made": "4 In–O, 5 Ga–O and 2 Zn–O"}, "saddle": {"its_unstable_mode_moves_most": "In", "moving_O's_metals": "Zn at 2.03 Å (4 O), In at 2.15 Å (5 O), In at 2.19 Å (6 O)", "atoms_within_3.5_Å_of_the_moving_O_xyz": "O 0.00 0.00 0.00; Zn -0.06 1.13 -1.69; In 2.03 -0.48 -0.53; In -0.88 -1.91 -0.59; O 0.94 -1.58 -1.86; Ga -2.57 0.87 0.24; O -1.61 2.04 -0.87; O 1.92 1.44 -1.67; O -2.77 -0.95 0.13; Ga 1.00 1.96 2.14; O -0.55 -2.74 1.35; O 0.73 3.00 0.69; O 2.34 -2.00 1.03; O -2.31 1.26 2.01", "imaginary_wavenumber_cm⁻¹": 36}, "end": {"it_is": "an oxide ion", "its_anions": [{"atom": "O", "its_metals_(and_how_many_O_each_has)": "Zn at 1.97 Å (4 O), In at 2.06 Å (6 O), In at 2.13 Å (6 O)", "Bader_charge_e": -1.26}]}, "end_over_the_start_eV": {"r²SCAN": 1.12, "HSE06": 1.21, "DD-PBE0": 1.23, "HISS": 1.34, "HSE06, relaxed": 1.14}, "barrier_eV": {"r²SCAN": 1.67, "HSE06": 1.73, "DD-PBE0": 1.73, "HISS": 1.75, "HSE06, relaxed": 1.75}, "barrier's_range_across_methods": {"eV": 0.08, "percent_of_their_mean": 4}, "zero-point_change_eV": 0.0, "rates": {"100 °C": {"prefactor_THz": 2.6, "log10_of_the_rate_per_second": {"r²SCAN": -10.2, "HSE06": -10.9, "DD-PBE0": -11.0, "HISS": -11.2, "HSE06, relaxed": -11.2}, "range_in_decades": 1.0}, "250 °C": {"prefactor_THz": 2.8, "log10_of_the_rate_per_second": {"r²SCAN": -3.7, "HSE06": -4.2, "DD-PBE0": -4.3, "HISS": -4.4, "HSE06, relaxed": -4.4}, "range_in_decades": 0.7}, "400 °C": {"prefactor_THz": 2.9, "log10_of_the_rate_per_second": {"r²SCAN": -0.1, "HSE06": -0.5, "DD-PBE0": -0.5, "HISS": -0.6, "HSE06, relaxed": -0.6}, "range_in_decades": 0.6}}, "notes": ["Much of the cell rearranges on the way, so its barrier and prefactor may depend strongly on the cell's size."]}], "barriers_of_the_other_hops_that_were_found,_in_r²SCAN_at_the_lower_cutoff_eV": [2.13, 2.32, 2.46], "notes": ["While its hops were searched, it settled 0.55 eV under the first search's lowest form, in r²SCAN, and they start from there."]}, {"charge": "0", "start": {"it_is": "a peroxide ion", "bonds": ["O–O at 1.491 Å"], "its_anions": [{"atom": "O", "its_metals_(and_how_many_O_each_has)": "In at 2.28 Å (6 O), In at 2.43 Å (6 O), In at 2.49 Å (6 O)", "Bader_charge_e": -0.7}, {"atom": "O", "its_metals_(and_how_many_O_each_has)": "In at 2.14 Å (5 O), In at 2.20 Å (6 O), In at 2.43 Å (6 O)", "Bader_charge_e": -0.74}]}, "other_charges'_lowest_forms,_with_electrons_at_the_conduction_edge": {"−1": {"away_Å": 6.4, "over_this_start,_with_that_move_but_no_barrier_eV": {"r²SCAN": -0.77, "HSE06": -1.03, "DD-PBE0": -1.44, "HISS": -1.78, "HSE06, relaxed": -1.07}}, "−2": {"away_Å": 6.7, "over_this_start,_with_that_move_but_no_barrier_eV": {"r²SCAN": -2.11, "HSE06": -2.67, "DD-PBE0": -3.44, "HISS": -3.79, "HSE06, relaxed": -2.8}}}, "search": "39 relaxations at neighbouring places, 22 NEBs and 24 saddles, some of which may be the same", "hops": [{"hop": "the O–O bond passes to another pair of O", "saddles_on_the_way": 2, "film's_change": {"furthest_move": "O by 1.49 Å", "move_over_0.5_Å": "2 O and 1 Zn", "bonds_broken": "3 In–O and 1 Zn–O", "bonds_made": "3 Zn–O"}, "saddle": {"its_unstable_mode_moves_most": "O", "bonds": ["O–O at 1.919 Å", "O–O at 1.978 Å"], "its_anions": [{"atom": "O", "its_metals_(and_how_many_O_each_has)": "In at 2.25 Å (6 O), In at 2.34 Å (6 O), In at 2.36 Å (6 O)", "Bader_charge_e": -0.71}, {"atom": "O", "its_metals_(and_how_many_O_each_has)": "In at 2.21 Å (6 O), In at 2.26 Å (6 O), Zn at 2.44 Å (5 O), In at 2.60 Å (6 O), In at 2.63 Å (7 O)", "Bader_charge_e": -1.01}, {"atom": "O", "its_metals_(and_how_many_O_each_has)": "In at 2.05 Å (5 O), In at 2.09 Å (6 O), In at 2.21 Å (6 O)", "Bader_charge_e": -1.06}], "moving_O's_metals": "In at 2.25 Å (6 O), In at 2.34 Å (6 O), In at 2.36 Å (6 O)", "atoms_within_3.5_Å_of_the_moving_O_xyz": "O 0.00 0.00 0.00; O -1.51 0.97 0.68; O 1.55 -1.22 -0.16; In 0.44 2.12 0.62; In -1.07 -0.80 1.92; In -0.41 0.38 -2.29; O -1.46 -2.24 0.41; Zn -2.67 -0.84 -0.46; O 2.43 1.47 0.34; In 0.34 -2.83 -0.69; O 0.88 -0.97 2.64; O -0.38 2.70 -1.25; O -0.13 -1.73 -2.50; In 2.80 0.04 -1.20; O -2.40 0.47 -1.87; O 1.56 1.06 -2.59", "imaginary_wavenumber_cm⁻¹": 294}, "end": {"it_is": "a peroxide ion", "bonds": ["O–O at 1.488 Å"], "its_anions": [{"atom": "O", "its_metals_(and_how_many_O_each_has)": "In at 2.26 Å (7 O), In at 2.29 Å (6 O), Zn at 2.41 Å (5 O)", "Bader_charge_e": -0.7}, {"atom": "O", "its_metals_(and_how_many_O_each_has)": "In at 2.15 Å (5 O), In at 2.20 Å (5 O)", "Bader_charge_e": -0.72}]}, "end_over_the_start_eV": {"r²SCAN": 0.03, "HSE06": -0.2, "DD-PBE0": -0.22, "HISS": -0.37, "HSE06, relaxed": -0.21}, "barrier_eV": {"r²SCAN": 0.76, "HSE06": 1.05, "DD-PBE0": 1.08, "HISS": 1.3, "HSE06, relaxed": 1.04}, "barrier's_range_across_methods": {"eV": 0.54, "percent_of_their_mean": 52}, "zero-point_change_eV": -0.04, "rates": {"100 °C": {"prefactor_THz": 6.6, "log10_of_the_rate_per_second": {"r²SCAN": 2.5, "HSE06": -1.3, "DD-PBE0": -1.8, "HISS": -4.8, "HSE06, relaxed": -1.2}, "range_in_decades": 7.3}, "250 °C": {"prefactor_THz": 5.5, "log10_of_the_rate_per_second": {"r²SCAN": 5.4, "HSE06": 2.7, "DD-PBE0": 2.3, "HISS": 0.2, "HSE06, relaxed": 2.7}, "range_in_decades": 5.2}, "400 °C": {"prefactor_THz": 5.1, "log10_of_the_rate_per_second": {"r²SCAN": 7.0, "HSE06": 4.9, "DD-PBE0": 4.6, "HISS": 2.9, "HSE06, relaxed": 4.9}, "range_in_decades": 4.1}}}], "barriers_of_the_other_hops_that_were_found,_in_r²SCAN_at_the_lower_cutoff_eV": [1.29, 1.95, 2.04], "notes": ["While its hops were searched, it settled 0.07 eV under the first search's lowest form, in r²SCAN, and they start from there.", "r²SCAN's search also met a minimum 0.28 eV under the start, with the defect 2.9 Å away and 6 of the atoms moved by over 0.5 Å.", "In r²SCAN, HSE06, DD-PBE0, HISS and relaxed HSE06, another charge's lowest form lies under the top of every hop that was found, so it may sooner change its charge in a film that has free electrons. Doing so in place may take more."]}], "note_on_the_runs": "A run of rough relaxations has up to four, with the time of all and the steps of the longest.", "run_times": ["rough r²SCAN relaxations of a search, in our DFT code, 27 runs (175 atoms): 289 to 1,455 s each on 4 vCPUs (AMD EPYC, Intel Xeon).", "rough r²SCAN bands, with their saddles and descents, in our DFT code, 53 runs (175 atoms): 235 to 7,141 s each on 4 vCPUs (AMD EPYC, AMD EPYC 9755, Intel Xeon).", "r²SCAN saddle search and single point, in our DFT code, 3 runs (175 atoms): 352 to 631 s each on 8 vCPUs (AMD EPYC 9755, Intel Xeon).", "single points in HSE06, DD-PBE0, HISS, with the search for lower states, in our DFT code, 6 runs (175 atoms): 39 to 69 s each on one H100.", "HSE06 saddle search and single point, in our DFT code, 3 runs (175 atoms): 36 to 53 s each on one H100.", "r²SCAN relaxation and single point, in our DFT code, 3 runs (175 atoms): 319 to 631 s each on 8 vCPUs (AMD EPYC 9755, Intel Xeon).", "HSE06 relaxation and single point, in our DFT code, 3 runs (175 atoms): 25 to 31 s each on one H100.", "the whole cell's rough r²SCAN force constants, by finite differences, in our DFT code, 5 runs (175 atoms): 195 to 268 s each on one H100."]}